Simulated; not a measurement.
{"material": "F-43m BeTe(111)B on R3m InSe(0001)", "family": "junctions of semiconductors and insulators", "design": {"substrate": "InSe R3m", "film": "BeTe", "fit": 1}, "method": "One abrupt interface between two stoichiometric slabs in vacuum, at 0 K, with the film strained to the substrate. Indices are on the axes of each space group's standard setting. Each crystal was relaxed beforehand in r²SCAN+rVV10 in VASP. The learned potential PET-MAD ranked its faces and endings, and with D3 chose the arrangement, and but for magnetic metals and some other magnets set the film's thinning and inner displacements and each slab's far face, which DFT holds as they are. r²SCAN+rVV10 in our DFT code (PAW, 480 eV, dipole correction) relaxed up to 6 Å on each side of the interface, and the same atoms of each slab alone, for up to three pairs of endings. The values are those of the pair with the highest work of separation less the cost of its two cuts, which is the potential's less what the bare slabs gain in DFT. Band edges are those of the unstrained bulk crystals in HSE06, plus any spin–orbit shift from r²SCAN in VASP, lined up by the atoms' potentials in each slab's middle, and followed to the interface along any field there.", "check_against_measurements": {"summary": "The valence offsets were compared with published measurements on 103 pairs, whatever face was measured, and the conduction offsets on 40, many of them derived from measured gaps. They were 0.91 and 0.93 eV off (root mean square). Half of the valence offsets were within 0.38 eV, but 19 missed by over 1 eV, and the worst by 3.9 eV. Sorted afterwards, those with a face that is said to be made neutral by a partly filled plane, or with a warning of a field, did no better than predicting no change, and those with a gap of over 6 eV were about 1.2 eV off. The work and the dipole are unchecked. About a fifth of the library was added after this comparison: most of its magnets, ordered alloys and semimetals, every crystal of over 24 atoms, and those with Pr, Nd or a noble gas.", "properties": {"valence offset": {"bar": "missed, with a mean error in a change of 0.92 eV, against a bar of 0.35 and 1.76 for predicting no change", "least_change_taken_as_resolved": "0.95 eV"}, "conduction offset": {"bar": "missed, with a mean error in a change of 0.70 eV, against a bar of 0.35 and 1.42 for predicting no change", "least_change_taken_as_resolved": "0.95 eV"}}}, "known_limit": "Our DFT code often warns that a k-mesh, which is shifted off Γ, lacks the crystal's symmetry. For 107 bulk crystals with that warning, the HSE06 gaps were within 0.1 eV of VASP's. Its effect on the slabs is untested.", "warnings": ["Nothing tests how far the two crystals would react in time, or whether this interface could be grown. Other faces, endings or oxygen contents can give very different values."], "caution": "Some of these results are doubtful; see the notes after them.", "substrate": {"formula": "InSe", "space_group": "R3m", "lattice_lengths_A": [4.022, 4.022, 25.297], "face": "(0001)", "cells_in_the_ending": 1, "outer_planes_before_relaxing": "Se, In at 1.3 Å", "on_the_relaxed_bare_face": "each element's outermost atom lies at a depth of 0.0 Å for Se and 1.3 Å for In", "hse06_gap_eV": 1.12, "r2scan_rvv10_gap_without_spin_orbit_coupling_eV": 0.8, "spin_orbit_coupling_included": true, "bare_ionisation_energy_eV": 5.68, "bare_electron_affinity_eV": 4.55}, "film": {"formula": "BeTe", "space_group": "F-43m", "lattice_lengths_A": [5.645, 5.645, 5.645], "face": "(111)B", "cells_in_the_ending": 4, "outer_planes_before_relaxing": "Be, Te₄ at 2.4 Å", "on_the_relaxed_bare_face": "each element's outermost atom lies at a depth of 0.0 Å for Te and 0.4 Å for Be", "note": "The lattice lengths are the unstrained crystal's, and the bare levels the strained film's.", "hse06_gap_eV": 2.38, "r2scan_rvv10_gap_without_spin_orbit_coupling_eV": 2.3, "spin_orbit_coupling_included": true, "bare_ionisation_energy_eV": 5.68, "bare_electron_affinity_eV": 3.29}, "fit": "4 cells of BeTe(111)B on 4 of InSe(0001), with [01-1] along [1-210], in 56.0 Å² and 104 atoms; the film is strained by +0.8% and +0.8% in the plane and −0.2% along its normal", "values": {"valence_offset_eV": 1.05, "conduction_offset_eV": 2.31, "work_of_separation_J_per_m2": 0.43, "shortest_distance_across_A": 2.28, "interface_dipole_eV": 1.05, "alignment": "staggered (type II), with the lower conduction edge in InSe and the higher valence edge in BeTe"}, "standard_errors": {"valence_offset_eV": 0.2, "conduction_offset_eV": 0.2, "interface_dipole_eV": 0.2}, "definitions": {"valence_offset_eV": "The film's valence edge less the substrate's.", "conduction_offset_eV": "The film's conduction edge less the substrate's.", "work_of_separation_J_per_m2": "The energy to part the interface into two relaxed slabs, with the film still strained.", "shortest_distance_across_A": "The shortest distance between an atom of the substrate and one of the film.", "interface_dipole_eV": "How far joining raises the film's levels against the substrate's, from where a common vacuum level puts them.", "standard_errors": "Rough allowances for tied endings, a field in a slab, charge in r²SCAN's bands or a semimetal's gap on the k-mesh. They aren't statistical, and leave out the method's own error."}, "search": ["the learned potential PET-MAD, with D3's dispersion, relaxed 32 placings of 2 pairs of endings, and has a work of separation of 0.50 J/m² for this one", "InSe ends, before relaxing and in one cell of its face, in Se, In at 1.3 Å", "BeTe(111)B is made neutral by a partly filled outer plane, and ends, before relaxing and in 4 cells of its face, in Be, Te₄ at 2.4 Å"], "other_endings": ["in the same DFT with BeTe ending in Te₃, Be₄ at 0.8 Å, which ranks 0.48 J/m² behind: valence offset −0.43 eV, conduction offset +0.83 eV, dipole −0.11 eV and work of separation 0.21 J/m², with a bare ionisation energy of 6.00 eV for BeTe and Te–Se nearest across (its joined cell's furthest atom, of Be, moved 0.58 Å; less sure, for a field in a slab and states deep in a bare slab's gap)"], "bonding": "shortest distance across 2.28 Å (Be–Se, the film's atom first); contacts within 1.17 times their covalent radii and 0.7 Å of both atoms' shortest: Be–Se 1.8 per nm² at 2.28 Å", "structure": {"cell_A": [[8.044, 0.0, 0.0], [-4.022, 6.966, 0.0], [0.0, 0.0, 60.48]], "symbols": "Se In In Se Se In In Se Se In In Se Se In In Se Se In In Se Se In In Se Se In In Se Se In In Se Se In In Se Se In In Se Se In In Se Se In In Se Be Be Be Te Te Te Te Be Be Be Be Te Te Te Te Be Be Be Be Te Te Te Te Be Be Be Be Te Te Te Te Be Be Be Be Te Te Te Te Be Be Be Be Te Te Te Te Be Be Be Be Te Te Te Te Be", "substrate_atoms": 48, "positions_from_the_learned_potential_A": [[2.02, 3.49, 7.68], [0.0, 2.33, 8.95], [-0.0, 2.32, 11.75], [4.02, 0.0, 13.02], [-0.0, 2.32, 16.12], [2.01, 1.16, 17.39], [2.01, 1.16, 20.18], [0.0, 2.32, 21.45], [2.01, 1.16, 24.55], [4.02, 6.96, 25.81], [-2.0, 3.58, 28.61], [2.02, 1.18, 29.92], [4.03, 0.01, 7.68], [-2.01, 5.81, 8.95], [-2.01, 5.81, 11.75], [2.01, 3.48, 13.02], [-2.01, 5.81, 16.12], [0.0, 4.64, 17.39], [0.0, 4.64, 20.18], [-2.01, 5.81, 21.45], [-0.0, 4.64, 24.55], [6.03, 3.48, 25.81], [-3.93, 6.93, 28.61], [0.01, 4.65, 29.92], [-2.01, 3.49, 7.68], [4.03, 2.33, 8.95], [4.02, 2.32, 11.75], [8.04, 0.0, 13.02], [4.02, 2.32, 16.12], [6.03, 1.16, 17.39], [6.03, 1.16, 20.18], [4.02, 2.32, 21.45], [6.03, 1.16, 24.55], [-0.0, 6.96, 25.81], [2.02, 3.49, 28.62], [6.04, 1.17, 29.8], [0.0, 0.01, 7.68], [2.02, 5.81, 8.95], [2.01, 5.81, 11.75], [6.03, 3.48, 13.02], [2.01, 5.81, 16.12], [4.02, 4.64, 17.39], [4.02, 4.64, 20.18], [2.01, 5.81, 21.45], [4.02, 4.64, 24.55], [2.01, 3.48, 25.83], [-0.07, 6.93, 28.61], [4.03, 4.65, 29.91], [2.02, 1.07, 52.8], [4.16, 4.76, 52.8], [-0.1, 4.76, 52.8], [6.05, 3.41, 52.75], [4.14, 0.11, 52.75], [7.95, 0.11, 52.75], [2.03, 3.53, 52.69], [4.03, 0.05, 50.29], [-2.0, 3.54, 50.29], [2.03, 3.53, 50.19], [0.02, 0.05, 50.29], [0.01, 2.37, 49.44], [2.03, 5.86, 49.44], [-2.0, 5.86, 49.44], [4.04, 2.37, 49.44], [2.02, 5.85, 47.01], [0.01, 2.37, 47.01], [4.03, 2.37, 47.01], [-2.0, 5.85, 47.01], [2.02, 1.21, 46.2], [4.03, 4.69, 46.2], [0.01, 4.69, 46.2], [6.04, 1.21, 46.2], [4.03, 4.69, 43.76], [2.02, 1.21, 43.76], [6.04, 1.21, 43.76], [0.01, 4.69, 43.76], [4.03, 0.05, 42.95], [-2.0, 3.53, 42.95], [2.02, 3.53, 42.95], [0.01, 0.05, 42.95], [-2.0, 3.53, 40.5], [4.03, 0.05, 40.5], [0.01, 0.05, 40.5], [2.02, 3.53, 40.5], [2.02, 5.85, 39.7], [0.01, 2.37, 39.7], [4.03, 2.37, 39.7], [-2.0, 5.85, 39.7], [0.01, 2.37, 37.25], [2.02, 5.85, 37.25], [-2.0, 5.85, 37.25], [4.03, 2.37, 37.25], [4.03, 4.69, 36.42], [2.02, 1.21, 36.42], [6.05, 1.21, 36.59], [0.01, 4.69, 36.42], [2.02, 1.31, 33.94], [3.93, 4.62, 33.93], [0.11, 4.62, 33.93], [6.05, 1.2, 34.26], [6.05, 3.44, 33.17], [4.1, 0.07, 33.17], [7.99, 0.07, 33.17], [2.02, 3.52, 33.0], [6.05, 1.19, 32.04]], "relaxed_positions_A": [[2.02, 3.49, 7.68], [0.0, 2.33, 8.95], [0.0, 2.32, 11.75], [4.02, 0.0, 13.02], [0.0, 2.32, 16.12], [2.01, 1.16, 17.39], [2.01, 1.16, 20.18], [0.0, 2.32, 21.45], [2.01, 1.16, 24.55], [4.02, 6.97, 25.81], [-2.01, 3.58, 28.6], [2.02, 1.18, 29.91], [4.03, 0.01, 7.68], [-2.01, 5.81, 8.95], [-2.01, 5.81, 11.75], [2.01, 3.48, 13.02], [-2.01, 5.81, 16.12], [0.0, 4.64, 17.39], [0.0, 4.64, 20.18], [-2.01, 5.81, 21.45], [0.0, 4.64, 24.55], [6.03, 3.48, 25.81], [-3.94, 6.93, 28.6], [0.01, 4.65, 29.91], [-2.01, 3.49, 7.68], [4.03, 2.33, 8.95], [4.02, 2.32, 11.75], [8.04, 0.0, 13.02], [4.02, 2.32, 16.12], [6.03, 1.16, 17.39], [6.03, 1.16, 20.18], [4.02, 2.32, 21.45], [6.03, 1.16, 24.55], [-0.0, 6.97, 25.81], [2.01, 3.49, 28.62], [6.04, 1.17, 29.78], [0.0, 0.01, 7.68], [2.02, 5.81, 8.95], [2.01, 5.81, 11.75], [6.03, 3.48, 13.02], [2.01, 5.81, 16.12], [4.02, 4.64, 17.39], [4.02, 4.64, 20.18], [2.01, 5.81, 21.45], [4.02, 4.64, 24.55], [2.01, 3.48, 25.83], [-0.07, 6.93, 28.6], [4.02, 4.65, 29.9], [2.02, 1.07, 52.8], [4.15, 4.75, 52.81], [-0.11, 4.75, 52.8], [6.04, 3.4, 52.75], [4.14, 0.1, 52.75], [7.94, 0.11, 52.75], [2.02, 3.53, 52.69], [4.03, 0.04, 50.29], [-2.0, 3.53, 50.29], [2.02, 3.53, 50.19], [0.01, 0.04, 50.29], [0.0, 2.36, 49.44], [2.02, 5.86, 49.44], [-2.0, 5.85, 49.45], [4.04, 2.36, 49.44], [2.02, 5.85, 47.01], [0.01, 2.36, 47.01], [4.03, 2.36, 47.01], [-2.01, 5.85, 47.01], [2.02, 1.2, 46.21], [4.03, 4.68, 46.21], [0.01, 4.68, 46.21], [6.04, 1.2, 46.21], [4.03, 4.68, 43.76], [2.02, 1.2, 43.76], [6.04, 1.2, 43.76], [0.01, 4.68, 43.76], [4.03, 0.04, 42.95], [-2.01, 3.52, 42.95], [2.02, 3.52, 42.95], [0.01, 0.04, 42.95], [-2.01, 3.52, 40.51], [4.03, 0.04, 40.51], [0.01, 0.04, 40.51], [2.02, 3.52, 40.51], [2.02, 5.85, 39.7], [0.01, 2.36, 39.7], [4.03, 2.36, 39.7], [-2.01, 5.85, 39.7], [0.01, 2.36, 37.25], [2.02, 5.85, 37.25], [-2.01, 5.85, 37.25], [4.03, 2.36, 37.25], [4.03, 4.68, 36.41], [2.02, 1.2, 36.41], [6.04, 1.2, 36.58], [0.01, 4.68, 36.41], [2.02, 1.31, 33.95], [3.94, 4.62, 33.95], [0.11, 4.62, 33.94], [6.04, 1.19, 34.26], [6.05, 3.45, 33.14], [4.09, 0.06, 33.14], [8.01, 0.06, 33.14], [2.03, 3.51, 33.01], [6.05, 1.19, 32.06]], "largest_force_eV_per_A": 0.033}, "notes_on_the_results": {"warnings": ["BeTe's bare levels, and so the dipole, are those of its partly filled plane, and may be far from a real surface's. So may the line-up, where the crystals hardly bond.", "In r²SCAN's narrower gaps the two crystals' bands overlap, so charge that passes between them may make the offsets too small.", "The joined cell has rearranged, moving an atom of Be in BeTe by 2.7 Å, and another search could end elsewhere.", "Alone, the slab of BeTe has rearranged, moving an atom of Be by 3.9 Å. Its bare levels are that slab's, and the work is measured against it."]}, "run_times": ["structure search with the learned potential PET-MAD and D3 (104 atoms): 243 s on 16 vCPUs (AMD EPYC).", "r²SCAN+rVV10 potentials and edges of a bulk crystal in our DFT code, 2 runs (2 to 4 atoms): 4 to 8 s each on 16 vCPUs (AMD EPYC, Intel Xeon).", "HSE06 band edges of a bulk crystal in our DFT code, 2 runs (2 to 4 atoms): 6 to 13 s each on 16 vCPUs (AMD EPYC, Intel Xeon).", "r²SCAN+rVV10 relaxation of a slab in our DFT code, 5 runs (48 to 104 atoms): 42 to 98 s each on 16 vCPUs (AMD EPYC, Intel Xeon).", "r²SCAN+rVV10 single point of a slab in our DFT code, 5 runs (48 to 104 atoms): 45 to 259 s each on 16 vCPUs (AMD EPYC, Intel Xeon)."]}